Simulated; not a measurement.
{"capacitor": "A film of wurtzite AlN (0001), 8 cation planes thick, at the polar bulk's lattice, between RuAl(110) electrodes, polarised upwards, with one N moved from the film's outermost layer into the electrode at the bottom face", "model": "It's a periodic stack at 0 K, which starts as one domain with abrupt, coherent interfaces, though the search may move their outermost anions. One slab of the electrode joins the film's top to the next image's bottom, which shorts the capacitor. The cell's area is 83.3 Å², each plane has 10 of the film's cations, and the electrodes are strained onto it. Unless a change is named, the film starts stoichiometric, in whole bilayers. Polarisation is counted from the flat, layered form's, so it points to the metal-polar face.", "method": "Plane-wave PAW DFT in VASP 6.6.1 at 520 eV, with 2 irreducible k-points, Gaussian smearing of 0.15 eV and no spin. For each face the learned potential PET-MAD proposed structures, from a basin-hopping search of the registry and the outermost atoms' places, at one orientation of the electrode. Where it found several low ones, they were ranked by three DFT steps each, in a film of 6 cation planes whose middle was held as in the bulk. The whole stack's atoms and its third cell vector were then relaxed in r²SCAN+rVV10, with PET-MAD proposing the steps. Every other method is a single point on that structure. In that relaxed stack PET-MAD tried 10 anions to take and 24 places for the atom. After three DFT steps its best starts had 0.00 eV and 0.10 eV over the one that was relaxed in r²SCAN+rVV10, as a neutral cell. The defect repeats every 83 Å² (1.2×10¹⁴ cm⁻²), with its nearest image 5.4 Å away. A defect can trade electrons with the electrodes, and a charged one is then a sheet of charge, which can cost more than a dilute one would. No atom enters or leaves the cell. Where atoms took each other's sites, the defect is given where it ended. The emptied site is carried with the cation planes beside it. The bands' shifts are those of the electrostatic potential at the cations. A barrier is the distance from the Fermi level to the film's band edge, extrapolated to its outermost cations along the straight line of the electrostatic potential at its middle's atoms, whose slope is the field. In a polar (001) fluorite that line is fitted with a tail from each face, which falls to 31% a plane, so its field is the one that the middle would have without the faces' distortions. r²SCAN+rVV10's edges are those of a crystal that repeats the film's middle, on a Γ-centred mesh and without spin–orbit coupling. A layer's offset is null where it lacks a fifth or more of the bulk's anions.", "known_errors": "These energies have no measured values to be checked against. Faces of nearly the same energy can have very different barriers, and the search can miss a lower one. Between HfO₂, Hf₀.₅Zr₀.₅O₂ and ZrO₂ on one electrode, beyond the usual shift between those films, 30% of the barriers differed by over 0.25 eV (14% of their mean), and the worst by 2.5 eV, which can reverse the change on switching. So such a difference may come from the face that was found, and not from the film or electrode.", "numerical_checks": "The relaxation took 7 DFT points, and left a largest force of 0.022 eV/Å. A single point with spin ended with moments of up to 0.80 µB, on Ru, and an energy 0.091 eV a cell lower.", "doubts": ["The electrode is strained by up to 6.2%."], "the_film's_bulk": {"lattice": "stress-free", "atoms_in_its_cell": 4, "that_cell's_r²SCAN+rVV10_edges_A": [3.101, 3.101, 4.968], "angles_deg": [90.0, 90.0, 120.0], "gaps_eV": {"r²SCAN+rVV10": 4.93, "PBEsol": 4.22, "LDA": 4.32, "RPBE": 4.34, "TASK": 6.01, "HSE06": 5.67}, "the_polar_phase's_r²SCAN+rVV10_polarisation_across_the_film_uC_per_cm2": 135.2, "its_PBEsol_optical_permittivity": 4.7}, "the_electrodes": {"crystal": "CsCl-type RuAl", "face": "RuAl(110)", "r²SCAN+rVV10_bulk_a_b_c_A": [2.981, 2.981, 2.981], "principal_strains_to_fit_the_film_percent": [6.2, 4.0], "atomic_planes": 5, "atoms_in_its_first_plane": {"Al": 6, "Ru": 6}}, "energy_to_make_it_eV": {"r²SCAN+rVV10": 2.4, "PBEsol": 1.91, "LDA": 1.9, "RPBE": 2.23, "the_methods_agree_in_sign": "yes", "PBEsol_on_a_finer_k-mesh": 1.86, "r²SCAN+rVV10_with_spin": 2.36}, "without_the_defect": {"outcome": "It stays polar, with 101% of the bulk's polarisation across its middle.", "r²SCAN+rVV10_barriers_at_the_bottom_and_top_eV": {"for_electrons": [2.66, 3.0], "for_holes": [2.28, 1.93]}, "r²SCAN+rVV10_upward_field_MV_per_cm": 2.0}, "r²SCAN+rVV10_surroundings": {"the_emptied_site": {"height_above_the_bottom_cation_plane_A": -0.56, "its_nearest_atoms_before_A": "Al 1.86; Al 1.86; Al 1.89; Ru 2.17; Ru 3.00", "and_after_A": "Ru 1.50; Al 1.80; Al 1.86; Al 1.87; Al 2.93; Al 2.96; N 2.96; N 2.98"}, "the_moved_or_added_atom": {"height_above_the_bottom_cation_plane_A": -4.34, "its_nearest_atoms_A": "Al 1.89; Ru 1.99; Al 2.00; Ru 2.08; Ru 2.17; Ru 2.27", "Bader_charge_e": -1.57, "depth_past_the_electrode's_first_plane_of_metal_A": 1.9}, "electrons_that_the_electrode's_own_atoms_gain_at_the_bottom_and_top_by_Bader": [0.14, -0.17], "cation_planes_from_the_bottom": {"height_A": [0.0, 2.49, 4.97, 7.46, 9.94, 12.43, 14.92, 17.44], "cations'_offset_above_their_layer's_anions_A": [0.56, 0.59, 0.59, 0.59, 0.59, 0.59, 0.59, 0.63], "that_offset_in_the_bulk_A": [0.59, 0.59, 0.59, 0.59, 0.59, 0.59, 0.59, 0.59], "states_at_the_Fermi_level_per_eV_and_cation": [0.013, 0.00093, 9.7e-05, 1.7e-05, 6.3e-05, 0.0005, 0.0053, 0.017], "cations'_mean_Bader_charge_e": [2.33, 2.4, 2.4, 2.4, 2.4, 2.4, 2.39, 2.21], "that_offset_without_the_defect_A": [0.58, 0.59, 0.59, 0.59, 0.59, 0.59, 0.59, 0.63], "the_defect's_shift_of_the_bands_against_the_Fermi_level_eV": [0.05, 0.02, 0.02, 0.01, 0.01, 0.0, -0.01, -0.01]}}, "r²SCAN+rVV10_structure": {"formula": "N80Al110Ru30", "cell_A": [[0.0, 5.371, 0.0], [-15.503, 0.0, 0.0], [-7.538, 1.997, 30.411]], "only_these_atoms_are_printed": "those within 4.5 Å of the defect", "the_emptied_site_x_y_z_A": [-9.4, 3.55, -0.56], "atoms_x_y_z_A": "Al -11.66 4.98 -8.53; Ru -0.04 2.32 -6.60; Al -0.07 4.97 -6.50; Ru -10.35 4.04 -6.48; Al -12.90 3.17 -6.45; Ru -12.94 0.50 -6.42; Al -10.32 1.38 -6.41; Al -14.50 1.53 -4.61; Ru -1.38 0.45 -4.49; Ru -14.25 4.06 -4.44; Al -8.97 3.15 -4.43; Ru -9.02 0.50 -4.36; N -12.89 0.37 -4.34; Al -11.27 4.77 -4.32; Ru -11.63 2.26 -4.30; Al -0.23 4.73 -2.57; Ru -13.60 0.74 -2.52; Ru -7.49 2.22 -2.50; Ru -0.19 2.30 -2.44; Al -12.85 3.31 -2.41; Al -7.71 5.07 -2.40; Al -10.26 1.37 -2.36; Ru -9.80 3.81 -1.98; N -6.19 3.56 -0.65; N -7.74 0.87 -0.62; N -10.88 0.81 -0.61; N -12.54 3.55 -0.56; N -13.99 0.88 -0.40; Al -7.86 2.72 -0.11; Al -10.96 2.64 -0.07; Al -9.30 5.34 -0.05; Al -12.44 5.33 0.00; Al -6.19 0.00 0.00; N -7.82 2.68 1.81; N -10.90 2.66 1.84; N -9.33 5.34 1.85; N -6.25 5.35 1.89; N -12.43 5.34 1.91; Al -10.89 0.87 2.45; Al -7.80 0.89 2.45; Al -9.36 3.56 2.46; Al -12.45 3.56 2.48; Al -6.27 3.56 2.48"}, "notes_on_the_results": {"doubts": ["In the capacitor that it's compared with, the bottom electrode's plane 1, counted from the film, rearranged, with atoms 0.4 Å (rms) from its crystal's sites."]}, "run_times": ["r²SCAN+rVV10 relaxation of the film's bulk crystal in VASP (4 atoms): 126 s on 32 vCPUs (AMD EPYC).", "r²SCAN+rVV10, PBEsol, LDA, RPBE, TASK band edges of the film's bulk crystal in VASP (4 atoms): 22 s on 32 vCPUs (AMD EPYC).", "HSE06 band edges of the film's bulk crystal in VASP (4 atoms): 49 s on 32 vCPUs (AMD EPYC).", "r²SCAN+rVV10 Berry phases and PBEsol optical permittivity of the film's bulk crystal in VASP (4 atoms): 206 s on 32 vCPUs (Intel Xeon).", "r²SCAN+rVV10 relaxation of an electrode's bulk crystal in VASP (2 atoms): 301 s on 16 vCPUs (AMD EPYC).", "search for an interface's structure with the learned potential PET-MAD, 2 runs (140 atoms): 474 to 546 s each on 32 vCPUs (AMD EPYC).", "first relaxation of a capacitor with the learned potential PET-MAD, 3 runs (180 to 220 atoms): 13 to 22 s each on 8 vCPUs (AMD EPYC, Intel Xeon).", "r²SCAN+rVV10 relaxation of a capacitor in VASP, with steps from PET-MAD, 6 runs (180 to 220 atoms): 1,386 to 2,761 s each on 32 vCPUs (AMD EPYC, Intel Xeon).", "search for a defect's site with the learned potential PET-MAD, 2 runs (220 atoms): 273 to 319 s each on 32 vCPUs (AMD EPYC).", "r²SCAN+rVV10 single point of a capacitor in VASP, with Bader charges by critic2, 2 runs (220 atoms): 778 to 1,177 s each on 32 vCPUs (AMD EPYC, Intel Xeon).", "PBEsol, LDA, RPBE single points of a capacitor in VASP, 2 runs (220 atoms): 559 to 604 s each on 32 vCPUs (AMD EPYC, Intel Xeon).", "PBEsol single point of a capacitor in VASP, 2 runs (220 atoms): 603 to 790 s each on 32 vCPUs (AMD EPYC).", "r²SCAN+rVV10 single point of a capacitor with spin in VASP, 2 runs (220 atoms): 1,774 to 2,190 s each on 32 vCPUs (AMD EPYC).", "TASK single point of a capacitor in VASP (220 atoms): 780 s on 32 vCPUs (Intel Xeon).", "r²SCAN+rVV10 band edges and Berry phase of a crystal that repeats the film's middle in VASP (4 atoms): 44 s on 32 vCPUs (AMD EPYC)."]}